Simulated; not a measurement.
{"formula": "Ti4NbNi5Sn5", "space_group": "R3m", "property": "Bader charges", "method": {"name": "r²SCAN, with Bader's analysis of the density", "program": "our DFT code", "known_error": "In our tests on over 100 crystals, our DFT code's and VASP's mean charges of an element differed by 0.01 e in the median, and by about 0.3 e at most, in perchlorates, where our DFT code's match a calculation with all the electrons."}, "notes": ["Sites are numbered by element in the order of the structure's list, and are given only where an element's atoms differ by 0.05 e or more.", "A Bader charge is not an oxidation state: in a salt it's usually smaller, and in an alloy it also counts how the atoms share the space.", "Our own script averages the atoms' charges, and gives any maximum of the density on a bond between two like atoms of a non-metal or metalloid to those atoms.", "Electrons between the atoms, as in an electride, count as an atom's unless the density has a maximum there.", "The values leave out spin–orbit coupling."], "values": {"mean_charges_e": {"Ti": 1.39, "Nb": 1.14, "Ni": -1.12, "Sn": -0.23}, "charges_of_unlike_sites_e": {"Ni1": -1.16, "Ni2": -1.15, "Ni3": -1.09, "Ni4": -1.16, "Ni5": -1.03}, "mean_basin_volumes_Å3": {"Ti": 11.3, "Nb": 15.8, "Ni": 16.7, "Sn": 22.9}}, "structure": {"cell": {"a": 4.183, "c": 51.289}, "sites": [["Ti", "3a", 0, 0, 0], ["Ti", "3a", 0, 0, 0.1988], ["Ti", "3a", 0, 0, 0.3997], ["Ti", "3a", 0, 0, 0.7993], ["Nb", "3a", 0, 0, 0.599], ["Ni", "3a", 0, 0, 0.1494], ["Ni", "3a", 0, 0, 0.3498], ["Ni", "3a", 0, 0, 0.5491], ["Ni", "3a", 0, 0, 0.7496], ["Ni", "3a", 0, 0, 0.949], ["Sn", "3a", 0, 0, 0.0995], ["Sn", "3a", 0, 0, 0.3002], ["Sn", "3a", 0, 0, 0.4991], ["Sn", "3a", 0, 0, 0.6998], ["Sn", "3a", 0, 0, 0.8983]], "relaxed_in": "r²SCAN", "starting_structure": "a guess, made by putting other elements into another crystal's structure, and relaxing or resizing it with learned potentials"}, "ground_state": {"method": "r²SCAN", "program": "our DFT code", "energy_above_hull_meV_per_atom": 10, "magnetic_order": "none"}, "notes_on_the_results": {"notes": ["The remaining notes are on the crystal's structure and ground state.", "The ground state's Fermi level lies about 0.4 eV above a gap of about 0.4 eV, with 1 electron between them for every 15 atoms."]}, "run_times": {"this_property": ["Our DFT code, r²SCAN single point with Bader charges (15 atoms, 361 k-points): 3.1 min on 4 vCPUs (Intel Xeon)."]}}